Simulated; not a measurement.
{"formula": "KNaMnH9", "space_group": "Pnma", "property": "effective masses", "method": {"name": "r²SCAN without spin–orbit coupling or phonons, as the bare bands' conductivity masses, averaged over each edge's carriers at 300 K", "program": "The DFT code and BoltzTraP2 26.3.1"}, "notes": ["A carrier's mass is the harmonic mean over directions.", "The distance to the next band is the least at one k-point, among the states within 0.1 eV of the edge.", "Values are capped at 50 mₑ. A heavier mass is only rough, and the interpolation's noise can make it far too light.", "Coordinates of k are in the reciprocal axes of the conventional cell.", "The remaining notes are on the crystal's structure and ground state.", "The gap in r²SCAN is typically 20 to 30% too narrow, by our tests."], "caution": "Some of these results are doubtful; see the notes after them.", "values": {"electron_mass_mₑ": 2.6, "electron_masses_by_direction_mₑ": {"along b": 1.2, "along a": 4.9, "along c": 6.7}, "electron_density_of_states_mass_mₑ": 5.9, "effective_density_of_conduction_states_at_300_K_per_cm3": 3.6e+20, "conduction_bottom_at": "Γ", "distance_to_the_next_conduction_band_eV": 0.0, "hole_mass_mₑ": 6.5, "hole_masses_by_direction_mₑ": {"along b": 3.3, "along a": 6.4, "along c": "over 50"}, "hole_density_of_states_mass_mₑ": 11, "effective_density_of_valence_states_at_300_K_per_cm3": 9.5e+20, "valence_top_at": "zone-boundary point k = (0, 0.5, 0)", "distance_to_the_next_valence_band_eV": 0.0}, "structure": {"cell": {"a": 8.806, "b": 5.235, "c": 9.65}, "sites": [["K", "4c", 0.0273, 0.25, 0.1749], ["Na", "4c", 0.1355, 0.25, 0.5741], ["Mn", "4c", 0.2726, 0.25, 0.8828], ["H", "4c", 0.1025, 0.25, 0.8612], ["H", "4c", 0.3318, 0.25, 0.0313], ["H", "4c", 0.3725, 0.25, 0.7556], ["H", "8d", 0.1015, 0.5471, 0.3956], ["H", "8d", 0.1932, 0.0414, 0.9686], ["H", "8d", 0.2269, 0.0422, 0.7789]], "relaxed_in": "r²SCAN", "starting_structure": "a guess, made by putting other elements into another crystal's structure, and relaxing or resizing it with learned potentials"}, "ground_state": {"method": "r²SCAN", "program": "dft", "energy_above_hull_meV_per_atom": 0, "magnetic_order": "none"}, "notes_on_the_results": {"notes": ["Holes, whose edge lies at the zone-boundary point k = (0, 0.5, 0): 3.26 mₑ along b, 6.40 along a and 570 along c, with a harmonic mean of 6.46. Their density-of-states mass, with all bands and valleys, is 11.3 mₑ. Two bands meet at the edge, to within 5 meV."], "on_the_method": {"known_error": "We have no test on bands as narrow as its holes', whose masses depend strongly on the functional, and whose real carriers often hop as small polarons."}}, "run_times": {"this_property": ["r²SCAN single point with band energies, 6 runs (48 atoms, 24 k-points): from 17 s (bands at 194 k-points) to 65 s (bands at 320 k-points) on 16 vCPUs (Intel Xeon), summing to 3.1 min.", "r²SCAN single point with band energies (48 atoms, 24 k-points, bands at 1 k-point): 32 s on 4 vCPUs (Intel Xeon).", "BoltzTraP2, band interpolation and Boltzmann transport (48 atoms, 10 bands, 510 irreducible k-points): 15 s on 4 vCPUs (AMD EPYC).", "Together these used 53 vCPU-minutes."]}}